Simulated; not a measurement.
{"formula": "Cs2LiScSb2", "space_group": "Ibam", "property": "orbital make-up of the electronic states", "method": {"name": "r²SCAN+rVV10, with Löwdin's projections of the states", "program": "our DFT code", "known_error": "In our tests on 61 crystals, our DFT code and VASP agreed within 0.05 eV on a centre and 1 point on a share nine times in ten, but another choice of orbitals often changes a share by 10 to 60% of itself, and typically moves a centre by 0.1 eV, or by 0.3 for an early metal's d and 0.7 for a metal's p."}, "notes": ["Our DFT code projects the states on free atoms' orbitals, made orthogonal by Löwdin's method, and our own script averages over energy, so counts and shares are approximate.", "A shell's centre is the mean energy of the middle 80% of its filled states, over all its element's atoms, and its marks are the means around their 10% and 90% points. Its count includes its share of the bonds, so a formally empty shell has one too.", "Energies are from the valence-band top, and states are counted down to −17 eV. A shell may have gaps between its marks, so its centre is a mean and needn't be a level. Weight in a distant band can pull a mark far out, and the centre too.", "The shares of the highest filled and the lowest empty state are means over any states that are degenerate with them. Those within 0.3 eV can differ, since a flatter band nearby can outweigh that state.", "The rest of the states lies in shells that aren't named, such as most elements' outer s, or in no orbital, as between the atoms. At the lowest empty state it is so large that the named shells are a poor description. Most metals' empty p shells aren't projected on, so their neighbours' counts and shares take in part of that weight.", "The empty d shell of Cs isn't projected on, so the other atoms' shares take in part of that weight.", "The d shell of Sc is wide enough to take in part of the neighbours' states, so its weight in the filled states can be too high.", "These states are calculated without spin–orbit coupling, which would split Cs 5p and Sb 5p.", "The remaining notes are on the crystal's structure and ground state.", "Without spin–orbit coupling, a narrow gap in r²SCAN+rVV10 of a compound of Sb, Te, Hg or Tl can be too wide as well as too narrow."], "values": {"filled_shells": {"Cs 5p": {"electrons_per_atom": 6.0, "centre_eV": -9.57, "lower_mark_eV": -9.9, "upper_mark_eV": -9.1}, "Sc 3d": {"electrons_per_atom": 1.7, "centre_eV": -1.2, "lower_mark_eV": null, "upper_mark_eV": -0.7}, "Sb 5s": {"electrons_per_atom": 1.7, "centre_eV": -8.06, "lower_mark_eV": -8.9, "upper_mark_eV": -7.5}, "Sb 5p": {"electrons_per_atom": 4.5, "centre_eV": -1.24, "lower_mark_eV": -2.2, "upper_mark_eV": -0.7}}, "shares_within_0.3_eV_of_the_valence_band_top_percent": {"Sb 5p": 87, "Sc 3d": 6, "the rest": 7}, "shares_within_0.3_eV_of_the_conduction_band_bottom_percent": {"Sc 3d": 77, "Sb 5p": 4, "Sb 5s": 1, "the rest": 18}, "shares_of_the_highest_filled_state_percent": {"Sb 5p": 93, "Sc 3d": 1, "the rest": 6}, "shares_of_the_lowest_empty_state_percent": {"Sc 3d": 53, "the rest": 47}}, "structure": {"cell": {"a": 7.145, "b": 17.103, "c": 7.164}, "sites": [["Cs", "8j", 0.2228, 0.1791, 0], ["Li", "4a", 0, 0, 0.25], ["Sc", "4b", 0.5, 0, 0.25], ["Sb", "8j", 0.2362, 0.414, 0]], "relaxed_in": "r²SCAN+rVV10", "starting_structure": "a guess, made by putting other elements into another crystal's structure, and relaxing or resizing it with learned potentials"}, "ground_state": {"method": "r²SCAN+rVV10", "program": "our DFT code", "energy_above_hull_meV_per_atom": 0, "magnetic_order": "none"}, "notes_on_the_results": {"notes": ["Part of Sc 3d lies far down, among the s bands, which pull its lower mark down to −4.9 eV, so that isn't given as a value.", "The highest energy at which Cs 5p holds most of the states is −9.28 eV, and the next band begins 0.65 eV above that."]}, "run_times": {"this_property": ["Our DFT code, r²SCAN+rVV10 single point with density of states (12 atoms, 4×4×4 k-mesh, 9×9×9 k-mesh for the density of states): 46 s on 16 vCPUs (Intel Xeon)."]}}